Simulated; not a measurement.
{"material": "amorphous Si₆₄Y₃₀Ti₆ oxide", "family": "silicate, aluminate and oxynitride glasses", "design": {"Al": 0, "Mg": 0, "Sr": 0, "La": 0, "Y": 30, "Sc": 0, "Ta": 0, "Ti": 6, "nitrogen": 0}, "nominal_atomic_percent": {"Si": 22.46, "Y": 10.53, "Ti": 2.1, "O": 64.91}, "method": "One small cell of this glass, which a learned potential quenched from the melt. r²SCAN in the DFT code relaxed the atoms without spin, in a cell whose volume the potential had set, and HSE06 was run on the result. A gap lies between a cell's highest filled and lowest empty levels at Γ, so tail and defect states count. The formation energy is from the elements' crystals and O₂ and N₂ molecules, with no correction. The quench is many orders of magnitude faster than any real melt's, and the glass has no hydrogen or pores, so a deposited film may be denser or lighter. This composition may crystallise or unmix when it is really melted.", "check_against_measurements": "None of these values has been checked against measurements.", "atoms_in_the_cell": {"O": 53, "Si": 18, "Ti": 1, "Y": 10}, "shows_crystalline_order": false, "formation_energy_ev_per_atom": -3.214, "r2scan_gap_ev": 3.296, "hse06_gap_ev": 4.614, "relaxation": {"converged": true, "steps": 8, "energy_change_ev": -0.114, "largest_force_left_ev_per_angstrom": 0.046}, "structure_from_the_learned_potential": {"cubic_cell_side_angstrom": 10.537, "positions_angstrom": {"O": [[7.823, 5.499, 0.932], [3.201, 7.975, 8.373], [3.889, 8.304, 3.375], [5.606, 6.787, 8.656], [9.965, 5.903, 9.531], [10.123, 0.319, 6.416], [2.828, 5.512, 2.686], [6.205, 1.636, 4.764], [4.819, 2.644, 6.706], [1.795, 1.743, 5.458], [4.462, 7.246, 6.227], [8.608, 0.087, 9.52], [10.3, 7.867, 7.55], [6.568, 7.193, 2.588], [9.672, 2.007, 1.168], [10.056, 2.969, 5.855], [4.525, 6.585, 0.933], [7.255, 2.381, 7.264], [1.102, 10.488, 0.133], [1.267, 3.276, 10.461], [1.903, 6.127, 0.197], [3.394, 4.711, 5.001], [1.307, 8.497, 2.549], [6.687, 4.158, 5.376], [7.374, 4.92, 8.425], [8.114, 5.289, 3.497], [0.264, 1.395, 3.441], [8.189, 1.321, 3.223], [9.65, 9.932, 2.289], [3.74, 4.21, 0.59], [3.247, 1.547, 0.612], [1.016, 2.036, 7.844], [7.488, 8.918, 7.905], [1.948, 9.527, 6.769], [4.605, 10.038, 7.137], [6.855, 6.738, 5.351], [2.599, 0.175, 3.411], [9.349, 7.322, 2.386], [5.993, 10.463, 2.573], [9.016, 3.096, 9.263], [3.363, 9.529, 1.17], [2.409, 2.922, 3.23], [3.378, 5.479, 8.042], [0.957, 4.935, 6.956], [7.279, 9.823, 4.762], [3.202, 10.45, 9.128], [3.487, 2.805, 8.98], [10.324, 8.569, 4.601], [7.51, 8.206, 10.362], [5.97, 10.205, 9.858], [6.319, 2.991, 9.64], [9.1, 5.392, 5.904], [0.777, 4.754, 4.34]], "Si": [[1.806, 1.52, 3.818], [7.697, 5.404, 5.061], [7.959, 6.413, 2.305], [6.893, 0.493, 3.776], [2.748, 9.227, 2.72], [4.266, 6.8, 7.783], [2.665, 0.085, 0.146], [9.558, 1.034, 2.447], [7.426, 9.568, 9.43], [7.568, 3.321, 8.609], [10.487, 4.541, 5.767], [10.253, 8.578, 2.955], [6.243, 2.7, 5.953], [2.313, 4.446, 3.836], [3.216, 9.511, 7.763], [3.158, 5.721, 1.069], [0.402, 1.713, 6.407], [2.84, 2.986, 10.443]], "Ti": [[0.187, 9.103, 6.317]], "Y": [[1.284, 6.433, 8.641], [9.87, 4.314, 0.389], [8.342, 6.9, 8.589], [2.842, 3.569, 7.033], [5.671, 8.792, 1.29], [10.319, 1.295, 9.637], [5.859, 5.186, 10.209], [6.231, 8.769, 6.187], [4.753, 6.487, 4.151], [5.115, 1.341, 8.643]]}}, "structure_relaxed_by_dft": {"cubic_cell_side_angstrom": 10.537, "positions_angstrom": {"O": [[7.839, 5.555, 0.894], [3.212, 7.959, 8.364], [3.882, 8.301, 3.346], [5.617, 6.778, 8.639], [9.984, 5.867, 9.505], [10.123, 0.329, 6.472], [2.834, 5.5, 2.673], [6.191, 1.623, 4.789], [4.85, 2.663, 6.733], [1.805, 1.748, 5.46], [4.454, 7.228, 6.224], [8.576, 0.106, 9.507], [10.294, 7.902, 7.569], [6.545, 7.22, 2.593], [9.661, 2.002, 1.178], [10.058, 2.96, 5.856], [4.524, 6.546, 0.904], [7.301, 2.409, 7.248], [1.071, 10.442, 0.113], [1.246, 3.275, 10.461], [1.888, 6.14, 0.21], [3.408, 4.712, 4.988], [1.286, 8.496, 2.561], [6.697, 4.156, 5.352], [7.392, 4.94, 8.434], [8.086, 5.289, 3.444], [0.278, 1.404, 3.445], [8.203, 1.371, 3.275], [9.617, 9.952, 2.313], [3.711, 4.19, 0.57], [3.197, 1.522, 0.599], [1.045, 2.059, 7.846], [7.474, 8.908, 7.936], [1.95, 9.516, 6.768], [4.621, 10.021, 7.131], [6.849, 6.72, 5.327], [2.594, 0.157, 3.422], [9.323, 7.351, 2.408], [6.061, 10.466, 2.587], [9.018, 3.105, 9.267], [3.337, 9.519, 1.164], [2.449, 2.902, 3.228], [3.386, 5.459, 8.055], [0.976, 4.946, 6.917], [7.329, 9.838, 4.801], [3.189, 10.439, 9.118], [3.475, 2.78, 8.976], [10.322, 8.604, 4.618], [7.527, 8.243, 10.408], [5.955, 10.199, 9.871], [6.324, 2.992, 9.602], [9.12, 5.381, 5.833], [0.796, 4.699, 4.309]], "Si": [[1.817, 1.517, 3.822], [7.705, 5.398, 5.02], [7.932, 6.451, 2.285], [6.93, 0.503, 3.813], [2.728, 9.224, 2.709], [4.268, 6.782, 7.779], [2.624, 0.061, 0.13], [9.554, 1.053, 2.472], [7.41, 9.578, 9.453], [7.581, 3.341, 8.597], [10.503, 4.526, 5.739], [10.229, 8.605, 2.972], [6.268, 2.708, 5.96], [2.338, 4.426, 3.819], [3.235, 9.493, 7.758], [3.151, 5.708, 1.047], [0.417, 1.718, 6.421], [2.812, 2.962, 10.437]], "Ti": [[0.185, 9.129, 6.331]], "Y": [[1.28, 6.434, 8.633], [9.841, 4.297, 0.388], [8.334, 6.921, 8.684], [2.853, 3.556, 7.026], [5.661, 8.832, 1.311], [10.288, 1.285, 9.651], [5.835, 5.165, 10.18], [6.274, 8.762, 6.2], [4.733, 6.483, 4.174], [5.117, 1.339, 8.659]]}}, "run_times": ["a learned potential's quench at 7 K/ps in LAMMPS, 4 melts to a run, 4 runs (399 to 402 atoms): 3,586 to 3,681 s each on 4 vCPUs (AMD EPYC).", "a learned potential's quench of 6 small cells in LAMMPS (80 atoms): 283 s on 4 vCPUs (AMD EPYC).", "r²SCAN relaxation, 6 runs (80 to 82 atoms): 28 to 58 s each on 16 vCPUs (AMD EPYC, Intel Xeon).", "r²SCAN single point, 6 runs (80 to 82 atoms): 9 to 13 s each on 16 vCPUs (AMD EPYC, Intel Xeon).", "HSE06 single point, 6 runs (80 to 82 atoms): 14 to 27 s each on 16 vCPUs (AMD EPYC, Intel Xeon)."]}